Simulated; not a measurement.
{"material": "Pm-3m Ca₃SnO(110) on Fm-3m Rb₂S(111)", "family": "junctions of semiconductors and insulators", "design": {"substrate": "Rb2S", "film": "Ca3SnO", "fit": 1}, "method": "One abrupt interface between two stoichiometric slabs in vacuum, at 0 K, with the film strained to the substrate. Indices are on the axes of each space group's standard setting. Each crystal was relaxed beforehand in r²SCAN+rVV10 in VASP. The learned potential PET-MAD ranked its faces and endings, and with D3 chose the arrangement, and but for magnetic metals and some other magnets set the film's thinning and inner displacements and each slab's far face, which DFT holds as they are. r²SCAN+rVV10 in our DFT code (PAW, 480 eV, dipole correction) relaxed up to 6 Å on each side of the interface, and the same atoms of each slab alone, for up to three pairs of endings. The values are those of the pair with the highest work of separation less the cost of its two cuts, which is the potential's less what the bare slabs gain in DFT. Band edges are those of the unstrained bulk crystals in HSE06, plus any spin–orbit shift from r²SCAN in VASP, lined up by the atoms' potentials in each slab's middle, and followed to the interface along any field there.", "check_against_measurements": {"summary": "The valence offsets were compared with published measurements on 103 pairs, whatever face was measured, and the conduction offsets on 40, many of them derived from measured gaps. They were 0.91 and 0.93 eV off (root mean square). Half of the valence offsets were within 0.38 eV, but 19 missed by over 1 eV, and the worst by 3.9 eV. Sorted afterwards, those with a face that is said to be made neutral by a partly filled plane, or with a warning of a field, did no better than predicting no change, and those with a gap of over 6 eV were about 1.2 eV off. The work and the dipole are unchecked. About a fifth of the library was added after this comparison: most of its magnets, ordered alloys and semimetals, every crystal of over 24 atoms, and those with Pr, Nd or a noble gas.", "properties": {"valence offset": {"bar": "missed, with a mean error in a change of 0.92 eV, against a bar of 0.35 and 1.76 for predicting no change", "least_change_taken_as_resolved": "0.95 eV"}, "conduction offset": {"bar": "missed, with a mean error in a change of 0.70 eV, against a bar of 0.35 and 1.42 for predicting no change", "least_change_taken_as_resolved": "0.95 eV"}}}, "known_limit": "Our DFT code often warns that a k-mesh, which is shifted off Γ, lacks the crystal's symmetry. For 107 bulk crystals with that warning, the HSE06 gaps were within 0.1 eV of VASP's. Its effect on the slabs is untested.", "warnings": ["Nothing tests how far the two crystals would react in time, or whether this interface could be grown. Other faces, endings or oxygen contents can give very different values."], "caution": "Some of these results are doubtful; see the notes after them.", "substrate": {"formula": "Rb2S", "space_group": "Fm-3m", "lattice_lengths_A": [7.717, 7.717, 7.717], "face": "(111)", "cells_in_the_ending": 1, "outer_planes_before_relaxing": "Rb, S at 1.1 Å, Rb at 2.2 Å", "on_the_relaxed_bare_face": "each element's outermost atom lies at a depth of 0.0 Å for Rb and 1.2 Å for S", "hse06_gap_eV": 2.96, "r2scan_rvv10_gap_without_spin_orbit_coupling_eV": 2.27, "spin_orbit_coupling_included": true, "bare_ionisation_energy_eV": 3.37, "bare_electron_affinity_eV": 0.41}, "film": {"formula": "Ca3SnO", "space_group": "Pm-3m", "lattice_lengths_A": [4.809, 4.809, 4.809], "face": "(110)", "cells_in_the_ending": 1, "outer_planes_before_relaxing": "Ca, CaSnO at 1.7 Å (the cut goes through a plane of Ca₂, and leaves it partly filled, with Ca)", "on_the_relaxed_bare_face": "each element's outermost atom lies at a depth of 0.0 Å for Ca, 1.4 Å for O and 1.4 Å for Sn", "note": "The lattice lengths are the unstrained crystal's, and the bare levels the strained film's.", "hse06_gap_eV": 0.24, "r2scan_rvv10_gap_without_spin_orbit_coupling_eV": 0.12, "spin_orbit_coupling_included": true, "bare_ionisation_energy_eV": 1.8, "bare_electron_affinity_eV": 1.55}, "fit": "4 cells of Ca₃SnO(110) on 5 of Rb₂S(111), with [001] along [1-21], in 128.9 Å² and 215 atoms; the film is strained by +0.3% and −1.7% in the plane and +0.5% along its normal", "values": {"valence_offset_eV": 3.05, "conduction_offset_eV": 0.33, "work_of_separation_J_per_m2": 0.63, "shortest_distance_across_A": 2.71, "interface_dipole_eV": 1.48, "alignment": "a broken gap (type III), with the lower conduction edge in Rb₂S and the higher valence edge in Ca₃SnO"}, "standard_errors": {"valence_offset_eV": 0.2, "conduction_offset_eV": 0.2, "interface_dipole_eV": 0.2}, "definitions": {"valence_offset_eV": "The film's valence edge less the substrate's.", "conduction_offset_eV": "The film's conduction edge less the substrate's.", "work_of_separation_J_per_m2": "The energy to part the interface into two relaxed slabs, with the film still strained.", "shortest_distance_across_A": "The shortest distance between an atom of the substrate and one of the film.", "interface_dipole_eV": "How far joining raises the film's levels against the substrate's, from where a common vacuum level puts them.", "standard_errors": "Rough allowances for tied endings, a field in a slab, charge in r²SCAN's bands or a semimetal's gap on the k-mesh. They aren't statistical, and leave out the method's own error."}, "search": ["the learned potential PET-MAD, with D3's dispersion, relaxed 32 placings, and has a work of separation of 0.67 J/m² for this one", "Rb₂S ends, before relaxing and in one cell of its face, in Rb, S at 1.1 Å, Rb at 2.2 Å", "Ca₃SnO ends, before relaxing and in one cell of its face, in Ca, CaSnO at 1.7 Å (the cut goes through a plane of Ca₂, and leaves it partly filled, with Ca)"], "other_endings": [], "bonding": "shortest distance across 2.71 Å (Ca–S, the film's atom first); contacts within 1.17 times their covalent radii and 0.7 Å of both atoms' shortest: Ca–S 3.1 per nm² at 2.71–2.86 Å, O–Rb 1.6 per nm² at 2.79–2.99 Å, Ca–Rb 3.1 per nm² at 3.43–4.09 Å, Sn–Rb 1.6 per nm² at 3.64–3.90 Å", "structure": {"cell_A": [[0.0, 9.451, 0.0], [-13.642, -4.726, 0.0], [0.0, 0.0, 60.48]], "symbols": "Rb S Rb Rb S Rb Rb S Rb Rb S Rb Rb S Rb Rb S Rb Rb S Rb Rb S Rb Rb S Rb Rb S Rb Rb S Rb Rb S Rb Rb S Rb Rb S Rb Rb S Rb Rb S Rb Rb S Rb Rb S Rb Rb S Rb Rb S Rb Rb S Rb Rb S Rb Rb S Rb Rb S Rb Rb S Rb Ca Ca Sn O Ca Ca Ca Sn O Ca Ca Ca Sn O Ca Ca Ca Sn O Ca Ca Ca Sn O Ca Ca Ca Sn O Ca Ca Ca Sn O Ca Ca Ca Sn O Ca Ca Ca Sn O Ca Ca Ca Sn O Ca Ca Ca Sn O Ca Ca Ca Sn O Ca Ca Ca Sn O Ca Ca Ca Sn O Ca Ca Ca Sn O Ca Ca Ca Sn O Ca Ca Ca Sn O Ca Ca Ca Sn O Ca Ca Ca Sn O Ca Ca Ca Sn O Ca Ca Ca Sn O Ca Ca Ca Sn O Ca Ca Ca Sn O Ca Ca Ca Sn O Ca Ca Ca Sn O Ca Ca Ca Sn O Ca Ca Ca Sn O Ca Ca Ca Sn O Ca", "substrate_atoms": 75, "positions_from_the_learned_potential_A": [[-8.18, 1.58, 7.66], [-10.91, 3.16, 8.82], [-10.91, 0.0, 9.98], [-10.91, 3.15, 12.21], [-10.91, -0.0, 13.32], [-8.18, 1.58, 14.43], [-10.91, -0.0, 16.66], [-8.18, 1.58, 17.77], [-10.91, 3.15, 18.89], [-8.18, 1.58, 21.12], [-10.91, 3.15, 22.23], [-10.96, 0.04, 23.32], [-11.0, 2.95, 25.64], [-10.41, 0.07, 26.89], [-7.56, 1.75, 27.62], [-2.73, 1.58, 7.66], [-5.45, 3.16, 8.82], [-5.46, 0.0, 9.98], [-5.46, 3.15, 12.21], [-5.46, -0.0, 13.32], [-2.73, 1.58, 14.43], [-5.46, -0.0, 16.66], [-2.73, 1.58, 17.77], [-5.46, 3.15, 18.89], [-2.73, 1.58, 21.12], [-5.46, 3.15, 22.23], [-5.42, 0.01, 23.08], [-5.65, 3.36, 25.42], [-5.14, 0.19, 26.25], [-3.26, 0.19, 28.77], [-5.46, 6.31, 7.66], [-8.18, -1.56, 8.82], [-8.18, 4.73, 9.98], [-8.18, -1.58, 12.21], [-8.18, 4.73, 13.32], [-5.46, 6.3, 14.43], [-8.18, 4.73, 16.66], [-5.46, 6.3, 17.77], [-8.18, -1.58, 18.89], [-5.46, 6.3, 21.12], [-8.18, -1.58, 22.23], [-8.24, 4.73, 23.24], [-7.87, -1.42, 25.45], [-8.58, 4.88, 26.66], [-6.02, 6.38, 27.97], [-10.91, -3.14, 7.66], [-13.64, -1.56, 8.82], [-13.64, -4.72, 9.98], [-13.64, -1.58, 12.21], [0.0, 0.0, 13.32], [-10.91, -3.15, 14.43], [0.0, 0.0, 16.66], [-10.91, -3.15, 17.77], [-13.64, -1.58, 18.89], [-10.91, -3.15, 21.12], [0.0, 3.15, 22.23], [-13.63, 4.69, 23.2], [-2.2, 1.98, 25.66], [-13.63, 4.58, 26.7], [-11.33, -2.8, 25.84], [-13.64, 1.58, 7.66], [-2.73, 7.89, 8.82], [-2.73, 4.73, 9.98], [-2.73, 7.88, 12.21], [-2.73, 4.73, 13.32], [-0.0, 6.3, 14.43], [-2.73, 4.73, 16.66], [0.0, 6.3, 17.77], [-2.73, 7.88, 18.89], [0.0, 6.3, 21.12], [-2.73, 7.88, 22.23], [-2.68, 4.79, 23.27], [-2.65, 7.67, 25.54], [-3.15, 4.8, 26.86], [-13.44, 0.57, 28.03], [-9.51, 0.18, 52.82], [-11.67, 2.54, 51.53], [-1.39, 7.26, 51.4], [-11.36, 0.17, 51.46], [-13.34, 0.17, 49.94], [-9.94, 0.18, 49.63], [-1.31, 7.26, 48.05], [-11.61, 2.54, 48.03], [-1.34, 4.9, 48.02], [-9.86, 0.17, 46.35], [-13.28, 0.18, 46.35], [-11.57, 2.54, 44.64], [-1.34, 7.26, 44.64], [-11.57, 0.17, 44.64], [-13.27, 0.17, 42.93], [-9.87, 0.18, 42.94], [-1.34, 7.26, 41.23], [-11.57, 2.54, 41.23], [-1.34, 4.9, 41.23], [-9.86, 0.17, 39.52], [-13.28, 0.18, 39.52], [-11.57, 2.54, 37.81], [-1.34, 7.26, 37.81], [-11.57, 0.17, 37.81], [-13.27, 0.17, 36.1], [-9.87, 0.18, 36.1], [-1.35, 7.26, 34.39], [-11.59, 2.54, 34.44], [-1.34, 4.9, 34.43], [-9.91, 0.15, 32.81], [-13.34, 0.18, 32.54], [-11.56, 2.5, 31.09], [-1.34, 7.27, 31.01], [-11.44, 0.16, 31.06], [-9.73, 0.06, 29.53], [-2.68, 0.18, 52.82], [-4.85, 2.54, 51.53], [-8.21, 2.54, 51.4], [-4.54, 0.17, 51.46], [-6.52, 0.17, 49.94], [-3.12, 0.18, 49.63], [-8.13, 2.54, 48.05], [-4.79, 2.54, 48.03], [-8.16, 0.17, 48.02], [-3.04, 0.17, 46.35], [-6.45, 0.18, 46.35], [-4.75, 2.54, 44.64], [-8.16, 2.54, 44.64], [-4.75, 0.17, 44.64], [-6.45, 0.17, 42.93], [-3.04, 0.18, 42.94], [-8.16, 2.54, 41.23], [-4.75, 2.54, 41.23], [-8.16, 0.17, 41.23], [-3.04, 0.17, 39.52], [-6.45, 0.18, 39.52], [-4.75, 2.54, 37.81], [-8.16, 2.54, 37.81], [-4.75, 0.17, 37.81], [-6.45, 0.17, 36.1], [-3.04, 0.18, 36.1], [-8.14, 2.55, 34.39], [-4.76, 2.54, 34.43], [-8.18, 0.17, 34.46], [-3.03, 0.24, 32.66], [-6.56, 0.19, 32.57], [-4.86, 2.47, 31.01], [-8.26, 2.53, 31.05], [-4.75, 0.19, 31.22], [-13.47, -4.59, 29.38], [-9.51, 4.9, 52.82], [-11.67, -2.19, 51.53], [-1.39, 2.54, 51.4], [-11.36, 4.9, 51.46], [-13.34, -4.55, 49.94], [-9.94, 4.9, 49.63], [-1.31, 2.54, 48.05], [-11.61, -2.19, 48.03], [-1.34, 0.17, 48.02], [-9.86, 4.9, 46.35], [-13.28, -4.55, 46.35], [-11.57, -2.19, 44.64], [-1.34, 2.54, 44.64], [-11.57, 4.9, 44.64], [-13.27, -4.55, 42.93], [-9.87, 4.9, 42.94], [-1.34, 2.54, 41.23], [-11.57, -2.19, 41.23], [-1.34, 0.17, 41.23], [-9.86, 4.9, 39.52], [-13.28, -4.55, 39.52], [-11.57, -2.19, 37.81], [-1.34, 2.54, 37.81], [-11.57, 4.9, 37.81], [-13.27, -4.55, 36.1], [-9.87, 4.9, 36.1], [-1.32, 2.55, 34.41], [-11.59, -2.2, 34.44], [-1.32, 0.18, 34.44], [-9.88, 4.92, 32.72], [-13.33, -4.57, 32.72], [-11.64, -2.17, 31.07], [-1.32, 2.52, 30.98], [-11.59, 4.89, 30.77], [-9.47, 4.91, 29.33], [-2.68, 4.9, 52.82], [-4.85, 7.26, 51.53], [-8.21, -2.19, 51.4], [-4.54, 4.9, 51.46], [-6.52, 4.9, 49.94], [-3.12, 4.9, 49.63], [-8.13, -2.19, 48.05], [-4.79, 7.26, 48.03], [-8.16, 4.9, 48.02], [-3.04, 4.9, 46.35], [-6.45, 4.9, 46.35], [-4.75, 7.26, 44.64], [-8.16, -2.19, 44.64], [-4.75, 4.9, 44.64], [-6.45, 4.9, 42.93], [-3.04, 4.9, 42.94], [-8.16, -2.19, 41.23], [-4.75, 7.26, 41.23], [-8.16, 4.9, 41.23], [-3.04, 4.9, 39.52], [-6.45, 4.9, 39.52], [-4.75, 7.26, 37.81], [-8.16, -2.19, 37.81], [-4.75, 4.9, 37.81], [-6.45, 4.9, 36.1], [-3.04, 4.9, 36.1], [-8.12, -2.2, 34.39], [-4.76, 7.26, 34.45], [-8.19, 4.9, 34.41], [-3.07, 4.87, 32.77], [-6.51, 4.9, 32.48], [-4.75, 7.36, 31.18], [-8.19, -2.19, 31.02], [-4.61, 4.92, 31.03], [-2.87, 4.85, 29.54]], "relaxed_positions_A": [[-8.18, 1.58, 7.66], [-10.91, 3.16, 8.82], [-10.91, 0.0, 9.98], [-10.91, 3.15, 12.21], [-10.91, 0.0, 13.32], [-8.18, 1.58, 14.43], [-10.91, 0.0, 16.66], [-8.18, 1.58, 17.77], [-10.91, 3.15, 18.89], [-8.18, 1.58, 21.12], [-10.91, 3.15, 22.23], [-10.89, -0.01, 23.42], [-10.97, 2.96, 25.56], [-10.4, 0.13, 26.87], [-7.63, 1.84, 27.5], [-2.73, 1.58, 7.66], [-5.45, 3.16, 8.82], [-5.46, 0.0, 9.98], [-5.46, 3.15, 12.21], [-5.46, 0.0, 13.32], [-2.73, 1.58, 14.43], [-5.46, 0.0, 16.66], [-2.73, 1.58, 17.77], [-5.46, 3.15, 18.89], [-2.73, 1.58, 21.12], [-5.46, 3.15, 22.23], [-5.44, 0.04, 23.12], [-5.6, 3.56, 25.38], [-5.04, 0.53, 26.19], [-3.44, -0.12, 28.81], [-5.46, 6.31, 7.66], [-8.18, -1.56, 8.82], [-8.18, 4.73, 9.98], [-8.18, -1.58, 12.21], [-8.18, 4.73, 13.32], [-5.46, 6.3, 14.43], [-8.18, 4.73, 16.66], [-5.46, 6.3, 17.77], [-8.18, -1.58, 18.89], [-5.46, 6.3, 21.12], [-8.18, -1.58, 22.23], [-8.27, 4.77, 23.31], [-7.69, -1.5, 25.84], [-8.66, 4.87, 26.66], [-6.12, 5.5, 28.5], [-10.91, -3.14, 7.66], [-13.64, -1.56, 8.82], [-13.64, -4.72, 9.98], [-13.64, -1.58, 12.21], [0.0, 0.0, 13.32], [-10.91, -3.15, 14.43], [0.0, 0.0, 16.66], [-10.91, -3.15, 17.77], [-13.64, -1.58, 18.89], [-10.91, -3.15, 21.12], [0.0, 3.15, 22.23], [-13.67, 4.73, 23.34], [-2.08, 2.13, 26.4], [-13.6, 4.39, 26.75], [-11.38, -2.77, 26.13], [-13.64, 1.58, 7.66], [-2.73, 7.89, 8.82], [-2.73, 4.73, 9.98], [-2.73, 7.88, 12.21], [-2.73, 4.73, 13.32], [0.0, 6.3, 14.43], [-2.73, 4.73, 16.66], [0.0, 6.3, 17.77], [-2.73, 7.88, 18.89], [0.0, 6.3, 21.12], [-2.73, 7.88, 22.23], [-2.64, 4.75, 23.41], [-2.75, 7.85, 25.52], [-3.17, 5.05, 26.89], [-13.49, 0.99, 27.81], [-9.53, 0.14, 52.82], [-11.69, 2.5, 51.52], [-1.41, 7.23, 51.39], [-11.38, 0.14, 51.46], [-13.37, 0.14, 49.94], [-9.96, 0.14, 49.62], [-1.33, 7.23, 48.05], [-11.63, 2.5, 48.03], [-1.36, 4.87, 48.01], [-9.89, 0.14, 46.35], [-13.3, 0.14, 46.35], [-11.59, 2.5, 44.64], [-1.36, 7.23, 44.64], [-11.59, 0.14, 44.64], [-13.3, 0.14, 42.93], [-9.89, 0.14, 42.93], [-1.36, 7.23, 41.22], [-11.59, 2.5, 41.22], [-1.36, 4.87, 41.22], [-9.89, 0.14, 39.51], [-13.3, 0.14, 39.51], [-11.59, 2.5, 37.8], [-1.36, 7.23, 37.81], [-11.59, 0.14, 37.81], [-13.3, 0.14, 36.09], [-9.89, 0.14, 36.1], [-1.37, 7.22, 34.4], [-11.61, 2.51, 34.41], [-1.36, 4.86, 34.41], [-9.92, 0.12, 32.81], [-13.36, 0.14, 32.54], [-11.58, 2.45, 31.12], [-1.34, 7.24, 31.07], [-11.43, 0.13, 31.07], [-9.74, 0.05, 29.52], [-2.71, 0.14, 52.82], [-4.87, 2.5, 51.52], [-8.23, 2.51, 51.39], [-4.56, 0.14, 51.46], [-6.54, 0.14, 49.94], [-3.14, 0.14, 49.62], [-8.15, 2.5, 48.05], [-4.81, 2.5, 48.03], [-8.19, 0.14, 48.01], [-3.07, 0.14, 46.35], [-6.48, 0.14, 46.35], [-4.77, 2.5, 44.64], [-8.18, 2.5, 44.64], [-4.77, 0.14, 44.64], [-6.48, 0.14, 42.93], [-3.07, 0.14, 42.93], [-8.18, 2.5, 41.22], [-4.77, 2.5, 41.22], [-8.18, 0.14, 41.22], [-3.07, 0.14, 39.51], [-6.48, 0.14, 39.51], [-4.77, 2.5, 37.8], [-8.18, 2.5, 37.81], [-4.77, 0.14, 37.81], [-6.48, 0.14, 36.09], [-3.07, 0.14, 36.1], [-8.17, 2.51, 34.4], [-4.79, 2.51, 34.39], [-8.2, 0.14, 34.44], [-3.04, 0.18, 32.67], [-6.58, 0.17, 32.57], [-4.83, 2.42, 31.01], [-8.26, 2.52, 31.01], [-4.76, 0.15, 31.25], [-13.53, -4.65, 29.43], [-9.53, 4.87, 52.82], [-11.69, -2.22, 51.52], [-1.41, 2.51, 51.39], [-11.38, 4.87, 51.46], [-13.37, -4.58, 49.94], [-9.96, 4.87, 49.62], [-1.33, 2.5, 48.05], [-11.63, -2.22, 48.03], [-1.36, 0.14, 48.01], [-9.89, 4.87, 46.35], [-13.3, -4.58, 46.35], [-11.59, -2.22, 44.64], [-1.36, 2.5, 44.64], [-11.59, 4.87, 44.64], [-13.3, -4.59, 42.93], [-9.89, 4.87, 42.93], [-1.36, 2.5, 41.22], [-11.59, -2.22, 41.22], [-1.36, 0.14, 41.22], [-9.89, 4.87, 39.51], [-13.3, -4.58, 39.51], [-11.59, -2.22, 37.8], [-1.36, 2.5, 37.81], [-11.59, 4.87, 37.81], [-13.3, -4.59, 36.09], [-9.89, 4.87, 36.1], [-1.35, 2.51, 34.41], [-11.62, -2.23, 34.39], [-1.34, 0.15, 34.42], [-9.9, 4.88, 32.72], [-13.32, -4.6, 32.73], [-11.66, -2.18, 31.06], [-1.35, 2.46, 30.92], [-11.6, 4.85, 30.77], [-9.59, 4.87, 29.36], [-2.71, 4.87, 52.82], [-4.87, 7.23, 51.52], [-8.23, -2.22, 51.39], [-4.56, 4.87, 51.46], [-6.54, 4.87, 49.94], [-3.14, 4.87, 49.62], [-8.15, -2.22, 48.05], [-4.81, 7.23, 48.03], [-8.19, 4.87, 48.01], [-3.07, 4.87, 46.35], [-6.48, 4.87, 46.35], [-4.77, 7.23, 44.64], [-8.18, -2.22, 44.64], [-4.77, 4.87, 44.64], [-6.48, 4.87, 42.93], [-3.07, 4.87, 42.93], [-8.18, -2.22, 41.22], [-4.77, 7.23, 41.22], [-8.18, 4.87, 41.22], [-3.07, 4.87, 39.51], [-6.48, 4.87, 39.51], [-4.77, 7.23, 37.8], [-8.18, -2.22, 37.81], [-4.77, 4.87, 37.81], [-6.48, 4.87, 36.09], [-3.07, 4.87, 36.1], [-8.14, -2.23, 34.4], [-4.78, 7.22, 34.43], [-8.2, 4.87, 34.39], [-3.11, 4.84, 32.77], [-6.52, 4.84, 32.52], [-4.79, 7.31, 31.22], [-8.25, -2.25, 31.03], [-4.6, 4.89, 31.0], [-2.78, 4.88, 29.58]], "largest_force_eV_per_A": 0.059}, "notes_on_the_results": {"warnings": ["The slab of Rb₂S carries a field, by which its levels are put 0.15 eV lower at the interface than in its middle. The values are less sure for that.", "Ca₃SnO's bare levels, and so the dipole, are those of its partly filled plane, and may be far from a real surface's. So may the line-up, where the crystals hardly bond.", "r²SCAN all but closes Ca₃SnO's gap, so its edges are less sure.", "In r²SCAN's narrower gaps the two crystals' bands overlap, so charge that passes between them may make the offsets too small.", "The joined cell has rearranged, moving an atom of Rb in Rb₂S by 2.5 Å and an atom of Ca in Ca₃SnO by 3.2 Å, and another search could end elsewhere."]}, "run_times": ["structure search with the learned potential PET-MAD and D3 (215 atoms): 436 s on 16 vCPUs (AMD EPYC).", "r²SCAN+rVV10 potentials and edges of a bulk crystal in our DFT code, 2 runs (3 to 5 atoms): 4 s each on 16 vCPUs (AMD EPYC).", "HSE06 band edges of a bulk crystal in our DFT code, 2 runs (3 to 5 atoms): 5 to 8 s each on 16 vCPUs (AMD EPYC).", "r²SCAN+rVV10 relaxation of a slab in our DFT code (215 atoms): 1,866 s on 60 vCPUs (Intel Xeon).", "r²SCAN+rVV10 single point of a slab in our DFT code (215 atoms): 340 s on 60 vCPUs (Intel Xeon).", "r²SCAN+rVV10 relaxation of a slab in our DFT code, 2 runs (75 to 140 atoms): 110 to 278 s each on 16 vCPUs (Intel Xeon).", "r²SCAN+rVV10 single point of a slab in our DFT code, 2 runs (75 to 140 atoms): 45 to 260 s each on 16 vCPUs (AMD EPYC, Intel Xeon).", "r²SCAN+rVV10 relaxation of a slab in our DFT code, with no result as it stopped with an error, 2 runs: 328 to 432 s each on 16 vCPUs (Intel Xeon)."]}